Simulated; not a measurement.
{"formula": "La3CO2", "space_group": "Fddd", "property": "orbital make-up of the electronic states", "method": {"name": "r²SCAN, with Löwdin's projections of the states", "program": "our DFT code", "known_error": "In our tests on 61 crystals, our DFT code and VASP agreed within 0.05 eV on a centre and 1 point on a share nine times in ten, but another choice of orbitals often changes a share by 10 to 60% of itself, and typically moves a centre by 0.1 eV, or by 0.3 for an early metal's d and 0.7 for a metal's p."}, "notes": ["Our DFT code projects the states on free atoms' orbitals, made orthogonal by Löwdin's method, and our own script averages over energy, so counts and shares are approximate.", "A shell's centre is the mean energy of the middle 80% of its filled states, over all its element's atoms, and its marks are the means around their 10% and 90% points. Its count includes its share of the bonds, so a formally empty shell has one too.", "What a shell has below the lowest energy that is counted, as in the 2s bands of N, O and F, is left out, so its count can be short.", "Energies are from the Fermi level, and states are counted down to −12 eV. A shell may have gaps between its marks, so its centre is a mean and needn't be a level. Weight in a distant band can pull a mark far out, and the centre too.", "Densities of states are of both spins, and are converged to about 5%, except beside narrow peaks and in dips. Those at the Fermi level are averaged over about 0.1 eV, so beside a steep edge they take in its tail.", "The rest of the states lies in shells that aren't named, such as most elements' outer s, or in no orbital, as between the atoms. Most metals' empty p shells aren't projected on, so their neighbours' counts and shares take in part of that weight.", "The d shell of La is wide enough to take in part of the neighbours' states, so its weight in the filled states and at the Fermi level can be too high.", "The f shell of La is empty in the free atom, so its count is mixed in from other states, and its weight in the filled states and at the Fermi level depends much on the projection."], "structure": {"origin_choice": 2, "cell": {"a": 7.443, "b": 10.568, "c": 22.495}, "sites": [["La", "16e", 0.3722, 0.125, 0.125], ["La", "32h", 0.1239, 0.3745, 0.2087], ["C", "16g", 0.125, 0.125, 0.0424], ["O", "16g", 0.125, 0.125, 0.3722], ["O", "16g", 0.125, 0.125, 0.5376]], "relaxed_in": "r²SCAN", "starting_structure": "a guess, made by putting other elements into another crystal's structure, and relaxing or resizing it with learned potentials"}, "values": {"filled_shells": {"La 5d": {"electrons_per_atom": 1.6, "centre_eV": -2.76, "lower_mark_eV": -6.6, "upper_mark_eV": -0.6}, "La 4f": {"electrons_per_atom": 0.2, "centre_eV": -2.64, "lower_mark_eV": -5.6, "upper_mark_eV": -0.6}, "C 2p": {"electrons_per_atom": 3.1, "centre_eV": -1.48, "lower_mark_eV": -1.9, "upper_mark_eV": -1.2}, "O 2p": {"electrons_per_atom": 4.8, "centre_eV": -4.62, "lower_mark_eV": -5.2, "upper_mark_eV": -4.0}}, "states_at_the_fermi_level_per_eV_per_atom": 0.24, "mean_states_per_eV_per_atom_in_ranges_from_the_fermi_level": {"−1.5 to 0 eV": 0.45, "−0.3 to 0 eV": 0.22, "0 to 0.3 eV": 0.3, "0 to 1.5 eV": 0.43}, "shares_at_the_fermi_level_percent": {"La 5d": 76, "La 4f": 12, "C 2p": 6, "O 2p": 4, "the rest": 2}, "states_at_the_fermi_level_per_eV_per_atom_of_its_element": {"La 5d": 0.37, "La 4f": 0.056, "C 2p": 0.082, "O 2p": 0.03}}, "ground_state": {"method": "r²SCAN", "program": "our DFT code", "energy_above_hull_meV_per_atom": 0, "magnetic_order": "none"}, "notes_on_the_results": {"notes": ["Within 1.5 eV of the Fermi level the density of states, per eV and atom and averaged over about 0.1 eV, is highest (1.54) at −1.30 eV. It stays above half of that from −1.83 to −1.18 eV, which reaches beyond those 1.5 eV. Within 1.5 eV of the Fermi level it is lowest (0.084) at −0.95 eV."]}, "run_times": {"this_property": ["Our DFT code, r²SCAN single point with density of states (24 atoms, 6×6×6 k-mesh, 11×11×11 k-mesh for the density of states): 99 s on 16 vCPUs (AMD EPYC)."]}}